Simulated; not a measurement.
{"property": "local vibrational modes of a defect", "host": "hafnon, HfSiO₄", "formula": "HfSiO4", "defect": "F on a site of O paired with Ti on a site of Hf", "symbol": "F_O–Ti_Hf", "charge": "+1", "space_group_of_the_host": "I4_1/amd", "series": ["Local modes of F on a site of O paired with another defect, in hafnon, HfSiO₄", "Local modes of F_O–Ti_Hf in hafnon, HfSiO₄, by charge", "Local modes of F_O–Ti_Hf(+1) across hosts"], "method": "Every value is calculated by DFT, and not measured, in the plane-wave PAW program VASP 6.6.1, and is in the meta-GGA r²SCAN unless it's under another method's name. The cell has 96 sites, on the lattice of r²SCAN in our DFT code, with one mean-value k-point, a cutoff of 500 eV and the PAW files F_GW_new, Hf_sv_GW, O_GW_new, Si and Ti_sv_GW. Its charge has a uniform background, and its forces no correction for that. Each run began with a rough one in PBEsol, from neutral atoms, whose mismatch in charge can set off a BRMIX warning there. The form and spin that it starts from were the lowest at this charge in HSE06, in a search of many sites, shapes and spins in our DFT code, on an earlier build, in which this charge is stable for some Fermi levels. That leaves out states whose carrier spreads into the host's bands. Such a search misses a lower form in about 4% of cases. r²SCAN relaxed that start, and moved the light atom (F#1) by ±0.02 Å along three axes. The other force constants began as the perfect supercell's in r²SCAN, with guessed springs for new bonds. Those that a local mode needs were then calculated, by further moves along it, until at least 95% of it lay along calculated moves. That analysis is by our own code. To compare methods, the screened hybrid HSE06 and the GGAs PBEsol and RPBE were each set to relax the defect in that cell, and to move it there along the highest of those modes, up to three (only the highest of a degenerate set), allowing for a small change in their shape. As a check, r²SCAN did the same in a larger cell, of 180 sites. All keep that one lattice. Each method's own would change its values. There is no dispersion term, spin–orbit coupling, temperature or zero-point expansion of the lattice.", "lab_check": "For modes of heavier atoms, r²SCAN passed a check against 45 measured lines in semiconductors, with none in an oxide. It found no mode for one. Its harmonic values of the rest were 2.0% off on average and 9% at worst, and its changes between defects in one host were 8% off, with the right sign in 269 of the 270 that were over 3%. HSE06 was about 2% off, and PBEsol and RPBE 3 to 4% too low. Over both H and heavier atoms, 45 isotope shifts were 4.6% off. Most of the measured lines were read in abstracts, reviews and tables, and no mode in a gap of the host's bands was among them.", "known_error": "In 95 defects in oxides, nitrides and other crystals with wide gaps, a cell of about twice this size changed local modes by 0.5% on average and 2.6% at most, but for one that relaxed otherwise. A 2×2×2 k-mesh changed those of about 120 defects by 0.2% on average and 3% at most. Harder PAW files at 950 eV changed 115 defects' modes by 0.5% on average and 7% at most. Moving every atom changed three defects' by at most 0.2%. A mode near a band's edge can count as local in one cell and not in another, and one can be missed if it's weakly localised, above all in a gap, or if it lies mostly on a displaced neighbour. Under 1,000 cm⁻¹ HSE06's values, which come from its forces, are now and then rough. ", "definitions": "A local mode here lies outside the perfect crystal's phonon bands (over 1% above their top, or in a gap and 2.5% clear of them), and has at least 30% of its kinetic energy on the light atoms and their neighbours. The defect's other atoms may have modes of their own, which are given apart, and only where they were calculated and lie over 2% above the bands. The point group is that of the atoms within about 3 Å of the defect, to 0.05 Å. Modes that it makes degenerate are given as one, at their mean, since the cell's shape and its k-points can split them, and can lower the point group too. Wavenumbers are harmonic unless they're called anharmonic, and are for each element's commonest isotope. Whether a mode shows in infrared absorption or Raman scattering isn't calculated. A light atom's force constants and own wavenumbers are with every other atom held, along its three principal axes, and aren't lines of a spectrum. Its quartiles are those of the wavenumbers among which its kinetic energy along that axis is shared once all atoms move. Inside the host's bands these are rough, since they rest mostly on the perfect crystal's force constants, and are no sharp lines. A small v is a vacancy.", "structure_in_r²SCAN": {"shape": "One F lies on a 3-fold site of O, with 1 Si at 1.65 Å and 1 Hf at 2.22 Å. One Ti lies on an 8-fold site of Hf, with 7 O at 1.94 to 2.25 Å. Those two atoms are 2.68 Å apart.", "point_group": "Cs", "atoms_Å": {"F#1": "0.000 0.000 0.000", "Si#2": "0.001 -1.383 -0.906", "Hf#3": "0.001 2.134 0.627", "Ti#4": "0.001 -1.372 2.302"}, "largest_force_left_eV/Å": 0.004}, "electrons_in_r²SCAN": {"net_spin_μB": 0, "least_gap_within_one_spin_at_the_k_point_eV": 2.92, "energies_of_other_net_spins_above_it_unrelaxed_eV": {"2 μB": 3.38}}, "top_of_the_host's_phonon_bands_in_r²SCAN": "1117 cm⁻¹, from the force constants of a perfect cell of 180 sites. Those lack the long-range field of the longest longitudinal optical waves, which may lie higher, or in a gap. Without that field a gap among the optical bands can also close, and a mode in it then isn't listed.", "local_modes": [{"r²SCAN_wavenumber_cm⁻¹": 741, "degeneracy": 1, "lies": "in the gap between the host's phonon bands, from 681 to 877 cm⁻¹", "motion": "It mainly stretches Si#2–F#1.", "shares_of_its_kinetic_energy": {"F#1": 0.53, "Si#2": 0.35}, "moves_for_a_longest_of_1": {"F#1": "0.00 0.88 0.47", "Si#2": "0.00 -0.59 -0.33"}, "changes_of_bonds_with_those_moves": {"F#1–Si#2": 1.66, "F#1–Hf#3": -0.98}, "direction_of_F#1's_move": "62° from the c axis", "isotopes_in_r²SCAN": [{"change": "³⁰Si in place of ²⁸Si at Si#2", "wavenumber_cm⁻¹": 732, "shift_cm⁻¹": -8.6}], "by_method_cm⁻¹": {"r²SCAN": 741, "HSE06": 747, "PBEsol": 724, "RPBE": 731, "r²SCAN in the larger cell": 739}, "methods'_range_as_%_of_their_mean": 3.2}], "light_atoms_in_r²SCAN": [{"atom": "F#1", "neighbours_Å": {"Si#2": 1.653, "Hf#3": 2.224}, "angle_between_them_°": 163, "principal_axes": [{"axis": "0.00 0.89 0.45", "force_constant_eV/Å²": 27.6, "own_wavenumber_cm⁻¹": 628, "quartiles_cm⁻¹": [380, 740, 740]}, {"axis": "-0.02 0.45 -0.89", "force_constant_eV/Å²": 5.95, "own_wavenumber_cm⁻¹": 292, "quartiles_cm⁻¹": [210, 250, 290]}, {"axis": "1.00 0.01 -0.02", "force_constant_eV/Å²": 3.39, "own_wavenumber_cm⁻¹": 220, "quartiles_cm⁻¹": [140, 170, 220]}]}], "bonds_by_method_Å": {"F#1–Si#2": {"r²SCAN": 1.653, "HSE06": 1.648, "PBEsol": 1.662, "RPBE": 1.662, "r²SCAN in the larger cell": 1.655}}, "host_crystal": {"primitive_cell_Å": ["3.2906 3.2906 2.9854", "-3.2906 -3.2906 2.9854", "3.2906 -3.2906 -2.9854"], "supercell_matrices": {"96 sites": [[-2, 0, 0], [0, 0, -2], [-2, -2, -2]]}}, "run_times": ["r²SCAN relaxation, force constants and local modes, in VASP, in the small cell (96 atoms): 1,970 s on 16 vCPUs (Intel Xeon).", "HSE06 relaxation and displacements, in VASP, in the small cell (96 atoms): 2,512 s on 32 vCPUs (Intel Xeon).", "PBEsol relaxation and displacements, in VASP, in the small cell (96 atoms): 484 s on 16 vCPUs (AMD EPYC).", "RPBE relaxation and displacements, in VASP, in the small cell (96 atoms): 607 s on 16 vCPUs (AMD EPYC).", "r²SCAN relaxation and displacements, in VASP, in the main cell (180 atoms): 1,680 s on 32 vCPUs (Intel Xeon).", "r²SCAN single point at another spin, in VASP, in the small cell (96 atoms): 327 s on 16 vCPUs (AMD EPYC)."]}